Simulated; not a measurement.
{"series": "Selective deposition: MoCp₂H₂ [bis(cyclopentadienyl)dihydridomolybdenum] on a layer of aniline on each surface", "what_changes": "the surface", "about": "These values are gathered from the members' own records, and the series may have further members that aren't given here. A pair of members is compared in the methods that have both. The methods disagree on it if two put it in opposite orders, each by more than any stated margin, and it's otherwise too close to tell if one is within that margin. Signs are counted likewise. A percentage is null where the mean size is within the margin. Agreement between methods doesn't show that they're right.", "quantities": [{"quantity": "the whole precursor's adsorption energy on the full layer, in eV", "methods_and_checks": ["Plane-wave PAW DFT on slabs in the DFT code. Learned potentials proposed the structures, r²SCAN+rVV10 converged them, and any other method is a single point on those. Energies have no zero-point terms. Each member has the fastest of its searched reactions, by transition-state theory at 250 °C and 10 Pa, so the sort can change along the series. A product can fall back until its by-product leaves, or until a further step uses it up, which is assumed to take a second. An H atom that splits off an arriving molecule on a metal is assumed not to return. The layer is one packing in a small periodic cell, on an ideal slab, and a missing molecule repeats in every cell. A real layer has a range of gaps, and boundaries and dirt, and can spread aside to make room. A co-reactant can also change it, as by hydrolysing a silane's remaining ligands. So these numbers don't say whether a real film grows. No barrier in a layer has been checked against a measurement. Forty cases on layers were searched again, from another seed and with twice the effort. In r²SCAN+rVV10, 76 bound states moved by 0.06 eV on average (5% of the binding), and three were lower by 0.2 to 0.9 eV. 126 reactions' tops moved by 0.15 eV (13% of their mean distance from the gas's level): 12 were lower by 0.2 to 1.3 eV, and 14 higher by 0.2 to 1.0. So the fastest rate at 250 °C moved over a hundredfold on 17 of 75 faces. Both searches share their potentials and their rules for sites, and can miss the same path. These are calculated steps on ideal slabs, and no forecast of whether or where a film grows, even where the methods agree. A rule that we built on such steps called 22 of 50 published cases of selective deposition rightly (44%), where always saying “no selectivity” gets 25."], "members": [{"member": "bare Mo(110)", "r²SCAN+rVV10": -0.77, "rev-vdW-DF2": -0.68, "optB88-vdW": -0.86}, {"member": "bare TiN(100)", "r²SCAN+rVV10": -0.54, "rev-vdW-DF2": -0.47, "optB88-vdW": -0.65}, {"member": "bare W(110)", "r²SCAN+rVV10": -0.91, "rev-vdW-DF2": -0.79, "optB88-vdW": -1.0}]}, {"quantity": "the energy of the fastest reaction's top on the full layer, from the reactants, in eV", "methods_and_checks": ["Plane-wave PAW DFT on slabs in the DFT code. Learned potentials proposed the structures, r²SCAN+rVV10 converged them, and any other method is a single point on those. Energies have no zero-point terms. Each member has the fastest of its searched reactions, by transition-state theory at 250 °C and 10 Pa, so the sort can change along the series. A product can fall back until its by-product leaves, or until a further step uses it up, which is assumed to take a second. An H atom that splits off an arriving molecule on a metal is assumed not to return. The layer is one packing in a small periodic cell, on an ideal slab, and a missing molecule repeats in every cell. A real layer has a range of gaps, and boundaries and dirt, and can spread aside to make room. A co-reactant can also change it, as by hydrolysing a silane's remaining ligands. So these numbers don't say whether a real film grows. No barrier in a layer has been checked against a measurement. Forty cases on layers were searched again, from another seed and with twice the effort. In r²SCAN+rVV10, 76 bound states moved by 0.06 eV on average (5% of the binding), and three were lower by 0.2 to 0.9 eV. 126 reactions' tops moved by 0.15 eV (13% of their mean distance from the gas's level): 12 were lower by 0.2 to 1.3 eV, and 14 higher by 0.2 to 1.0. So the fastest rate at 250 °C moved over a hundredfold on 17 of 75 faces. Both searches share their potentials and their rules for sites, and can miss the same path. These are calculated steps on ideal slabs, and no forecast of whether or where a film grows, even where the methods agree. A rule that we built on such steps called 22 of 50 published cases of selective deposition rightly (44%), where always saying “no selectivity” gets 25."], "members": [{"member": "bare Mo(110)", "note": "MoCp₂H₂ → C₁₀H₁₁Mo* + H*, by C–H scission. Its top is a constrained structure, and no saddle.", "r²SCAN+rVV10": 1.71, "rev-vdW-DF2": 1.69, "optB88-vdW": 1.54}, {"member": "bare TiN(100)", "note": "MoCp₂H₂ → MoH₂(C₅H₅)* + C₅H₅*. Its top is a constrained structure, and no saddle. Somewhere on its path inhibitors have moved across the face, with no barrier calculated for that.", "r²SCAN+rVV10": 3.99, "rev-vdW-DF2": 4.21, "optB88-vdW": 3.8}, {"member": "bare W(110)", "note": "MoCp₂H₂ → MoH(C₅H₅)₂* + H*. Its top is a constrained structure, and no saddle. Somewhere on its path inhibitors have moved across the face, with no barrier calculated for that. Somewhere on its path other bonds changed too, or an inhibitor was pushed up.", "r²SCAN+rVV10": 0.15, "rev-vdW-DF2": 0.48, "optB88-vdW": 0.43}]}, {"quantity": "the whole precursor's adsorption energy on the layer with one molecule missing, in eV", "methods_and_checks": ["Plane-wave PAW DFT on slabs in the DFT code. Learned potentials proposed the structures, r²SCAN+rVV10 converged them, and any other method is a single point on those. Energies have no zero-point terms. Each member has the fastest of its searched reactions, by transition-state theory at 250 °C and 10 Pa, so the sort can change along the series. A product can fall back until its by-product leaves, or until a further step uses it up, which is assumed to take a second. An H atom that splits off an arriving molecule on a metal is assumed not to return. The layer is one packing in a small periodic cell, on an ideal slab, and a missing molecule repeats in every cell. A real layer has a range of gaps, and boundaries and dirt, and can spread aside to make room. A co-reactant can also change it, as by hydrolysing a silane's remaining ligands. So these numbers don't say whether a real film grows. No barrier in a layer has been checked against a measurement. Forty cases on layers were searched again, from another seed and with twice the effort. In r²SCAN+rVV10, 76 bound states moved by 0.06 eV on average (5% of the binding), and three were lower by 0.2 to 0.9 eV. 126 reactions' tops moved by 0.15 eV (13% of their mean distance from the gas's level): 12 were lower by 0.2 to 1.3 eV, and 14 higher by 0.2 to 1.0. So the fastest rate at 250 °C moved over a hundredfold on 17 of 75 faces. Both searches share their potentials and their rules for sites, and can miss the same path. These are calculated steps on ideal slabs, and no forecast of whether or where a film grows, even where the methods agree. A rule that we built on such steps called 22 of 50 published cases of selective deposition rightly (44%), where always saying “no selectivity” gets 25."], "members": [{"member": "bare Mo(110)", "r²SCAN+rVV10": -2.22, "rev-vdW-DF2": -1.93, "optB88-vdW": -2.09}, {"member": "bare TiN(100)", "r²SCAN+rVV10": -0.52, "rev-vdW-DF2": -0.39, "optB88-vdW": -0.71}, {"member": "bare W(110)", "r²SCAN+rVV10": -1.76, "rev-vdW-DF2": -1.49, "optB88-vdW": -1.56}]}, {"quantity": "the energy of the fastest reaction's top on the layer with one molecule missing, from the reactants, in eV", "methods_and_checks": ["Plane-wave PAW DFT on slabs in the DFT code. Learned potentials proposed the structures, r²SCAN+rVV10 converged them, and any other method is a single point on those. Energies have no zero-point terms. Each member has the fastest of its searched reactions, by transition-state theory at 250 °C and 10 Pa, so the sort can change along the series. A product can fall back until its by-product leaves, or until a further step uses it up, which is assumed to take a second. An H atom that splits off an arriving molecule on a metal is assumed not to return. The layer is one packing in a small periodic cell, on an ideal slab, and a missing molecule repeats in every cell. A real layer has a range of gaps, and boundaries and dirt, and can spread aside to make room. A co-reactant can also change it, as by hydrolysing a silane's remaining ligands. So these numbers don't say whether a real film grows. No barrier in a layer has been checked against a measurement. Forty cases on layers were searched again, from another seed and with twice the effort. In r²SCAN+rVV10, 76 bound states moved by 0.06 eV on average (5% of the binding), and three were lower by 0.2 to 0.9 eV. 126 reactions' tops moved by 0.15 eV (13% of their mean distance from the gas's level): 12 were lower by 0.2 to 1.3 eV, and 14 higher by 0.2 to 1.0. So the fastest rate at 250 °C moved over a hundredfold on 17 of 75 faces. Both searches share their potentials and their rules for sites, and can miss the same path. These are calculated steps on ideal slabs, and no forecast of whether or where a film grows, even where the methods agree. A rule that we built on such steps called 22 of 50 published cases of selective deposition rightly (44%), where always saying “no selectivity” gets 25."], "members": [{"member": "bare Mo(110)", "note": "MoCp₂H₂ → MoH(C₅H₅)₂* + H*.", "r²SCAN+rVV10": -1.97, "rev-vdW-DF2": -1.62, "optB88-vdW": -1.49}, {"member": "bare TiN(100)", "note": "[C₆H₅N]H* + MoCp₂H₂ → [C₆H₅N]MoH(C₅H₅)₂* + H₂, where the inhibitor's group is in square brackets. Somewhere on its path other bonds changed too, or an inhibitor was pushed up.", "r²SCAN+rVV10": 3.22, "rev-vdW-DF2": 3.28, "optB88-vdW": 2.94}, {"member": "bare W(110)", "note": "MoCp₂H₂ → its products* (C–H parted). It's taken to have no barrier, which DFT didn't test."}]}]}